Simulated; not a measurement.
{"material": "amorphous Ge₂₀Si₁₉S₄₀.₉Te₂₀.₁", "family": "chalcogenide glasses", "design": {"Ge": 20, "As": 0, "Sb": 0, "Si": 19, "Ga": 0, "chalcogens": {"S": 67, "Te": 33}}, "nominal_atomic_percent": {"Ge": 20, "Si": 19, "S": 40.87, "Te": 20.13}, "method": "One small cell of this glass, which a learned potential quenched from the melt. r²SCAN-D3 in the DFT code relaxed the atoms without spin, in a cell whose volume the potential had set, and HSE06 was run on the result. A gap lies between a cell's highest filled and lowest empty levels at Γ. The gap without tail states leaves about four orbitals per hundred atoms out of each band. The formation energy is from the elements' crystals, with no correction. The quench is many orders of magnitude faster than any real melt's, and the glass has no hydrogen or pores, so a deposited film may be denser or lighter. This composition may crystallise or unmix when it is really melted. In tests r²SCAN-D3 lowered the potential's resting cells by 20 to 75 meV/atom, so the potential's structures are approximate.", "check_against_measurements": "None of these values has been checked against measurements.", "atoms_in_the_cell": {"Ge": 16, "S": 33, "Si": 15, "Te": 16}, "shows_crystalline_order": false, "formation_energy_ev_per_atom": -0.331, "r2scan_gap_ev": 1.14, "r2scan_gap_without_tail_states_ev": 1.843, "hse06_gap_ev": 1.635, "hse06_gap_without_tail_states_ev": 2.347, "relaxation": {"converged": true, "steps": 12, "energy_change_ev": -1.268, "largest_force_left_ev_per_angstrom": 0.026}, "structure_from_the_learned_potential": {"cubic_cell_side_angstrom": 13.623, "positions_angstrom": {"Ge": [[8.052, 11.523, 10.242], [7.228, 2.182, 1.038], [7.185, 4.159, 2.633], [0.328, 5.388, 8.342], [5.363, 12.827, 2.055], [8.899, 10.732, 0.637], [6.041, 3.435, 4.736], [3.879, 11.12, 7.657], [5.854, 8.986, 4.907], [3.235, 2.199, 2.306], [13.011, 3.991, 6.507], [11.167, 10.845, 5.284], [4.462, 9.473, 13.072], [10.438, 0.118, 13.374], [2.206, 4.49, 2.442], [9.805, 12.694, 1.964]], "S": [[4.951, 5.276, 5.522], [9.649, 5.57, 0.153], [0.843, 8.975, 11.802], [1.683, 11.25, 3.737], [13.26, 4.639, 10.377], [8.838, 12.871, 8.479], [10.916, 3.345, 7.078], [8.032, 7.804, 12.075], [12.902, 5.277, 4.627], [4.149, 9.89, 10.75], [12.404, 2.715, 2.307], [1.541, 0.692, 1.924], [11.686, 11.132, 7.454], [2.139, 9.748, 6.836], [4.781, 11.188, 5.307], [1.324, 1.579, 9.729], [5.571, 8.251, 7.136], [2.69, 13.137, 7.251], [1.621, 8.414, 1.649], [1.119, 11.704, 9.936], [12.322, 6.987, 8.249], [3.752, 8.285, 4.087], [11.57, 7.56, 11.614], [4.032, 2.835, 7.934], [9.248, 8.714, 1.662], [4.147, 0.212, 10.376], [13.067, 10.688, 1.069], [9.762, 5.265, 10.177], [2.609, 11.303, 13.302], [8.844, 9.636, 9.103], [3.816, 3.857, 11.006], [8.967, 10.579, 5.692], [6.171, 5.448, 8.948]], "Si": [[11.74, 6.094, 10.07], [9.557, 11.043, 7.719], [8.303, 7.202, 0.497], [1.103, 9.784, 0.113], [2.235, 10.509, 11.291], [2.336, 13.356, 9.301], [3.372, 2.129, 9.835], [2.993, 10.028, 4.944], [0.411, 9.802, 2.772], [9.343, 4.213, 5.905], [9.74, 6.533, 11.874], [6.215, 6.244, 6.947], [4.186, 4.649, 9.045], [0.226, 2.002, 0.901], [0.222, 3.644, 3.62]], "Te": [[6.248, 6.458, 1.734], [1.299, 4.111, 0.036], [12.412, 8.746, 4.37], [4.38, 1.427, 4.496], [7.743, 0.373, 2.96], [2.676, 6.547, 8.335], [11.577, 12.965, 3.866], [4.811, 1.391, 0.319], [9.653, 4.426, 3.414], [7.653, 2.508, 6.542], [8.681, 6.591, 6.413], [0.801, 2.069, 5.498], [6.41, 11.403, 13.494], [10.307, 11.396, 12.034], [12.788, 0.897, 12.57], [8.631, 1.752, 12.501]]}}, "structure_relaxed_by_dft": {"cubic_cell_side_angstrom": 13.623, "positions_angstrom": {"Ge": [[8.042, 11.119, 10.101], [7.306, 2.144, 1.322], [7.295, 4.128, 2.812], [0.207, 5.517, 8.256], [5.319, 12.949, 2.151], [8.857, 10.754, 0.722], [5.986, 3.477, 4.834], [3.583, 10.902, 7.576], [5.775, 9.04, 4.78], [3.22, 2.321, 2.38], [12.957, 4.022, 6.464], [11.26, 10.916, 5.194], [4.84, 9.432, 13.247], [10.502, 0.045, 13.494], [2.244, 4.616, 2.447], [9.823, 12.659, 2.036]], "S": [[4.938, 5.367, 5.45], [9.737, 5.773, 0.26], [1.196, 8.765, 11.769], [1.639, 11.164, 3.446], [13.171, 4.759, 10.278], [8.805, 12.707, 8.575], [10.885, 3.497, 7.226], [7.947, 7.901, 12.207], [12.856, 5.182, 4.553], [4.533, 9.86, 10.922], [12.452, 2.591, 2.217], [1.726, 0.662, 1.856], [11.845, 11.286, 7.313], [1.811, 9.689, 6.567], [4.567, 11.176, 5.304], [1.248, 1.51, 9.755], [5.512, 8.33, 7.062], [2.527, 13.04, 7.318], [1.274, 8.102, 1.65], [1.408, 11.661, 10.26], [12.248, 7.149, 8.189], [3.724, 8.315, 3.825], [11.557, 7.71, 11.621], [3.709, 2.981, 7.773], [8.913, 8.836, 1.852], [4.246, 0.418, 10.264], [13.12, 10.683, 0.864], [9.702, 5.433, 10.258], [2.823, 10.927, 13.567], [9.225, 9.467, 8.966], [3.691, 3.994, 10.85], [9.081, 10.662, 5.624], [6.024, 5.485, 8.873]], "Si": [[11.684, 6.263, 10.036], [9.73, 11.047, 7.66], [8.21, 7.219, 0.607], [1.1, 9.516, 0.112], [2.594, 10.387, 11.444], [2.409, 13.36, 9.359], [3.26, 2.251, 9.725], [2.855, 9.954, 4.778], [0.272, 9.747, 2.662], [9.317, 4.248, 5.978], [9.725, 6.697, 11.949], [6.191, 6.357, 6.915], [4.016, 4.783, 8.868], [0.333, 1.972, 0.846], [0.273, 3.548, 3.555]], "Te": [[6.163, 6.197, 1.687], [1.418, 4.03, 13.607], [12.219, 8.727, 4.195], [4.423, 1.398, 4.532], [7.777, 0.254, 3.149], [2.518, 6.677, 8.146], [11.74, 13.001, 3.719], [4.903, 1.515, 0.42], [9.772, 4.211, 3.467], [7.592, 2.543, 6.598], [8.637, 6.623, 6.447], [0.622, 2.001, 5.557], [6.513, 11.649, 13.539], [10.237, 11.335, 12.174], [12.855, 0.655, 12.611], [8.898, 1.995, 12.91]]}}, "run_times": ["a learned potential's quench at 0.5 K/ps in LAMMPS, 4 melts to a run, 4 runs (399 to 401 atoms): 6,663 to 7,949 s each on 4 vCPUs (AMD EPYC).", "a learned potential's quench of 6 small cells in LAMMPS (80 atoms): 302 s on 4 vCPUs (AMD EPYC).", "r²SCAN-D3 relaxation, 6 runs (79 to 81 atoms): 95 to 273 s each on 16 vCPUs (AMD EPYC).", "r²SCAN-D3 single point, 6 runs (79 to 81 atoms): 10 to 16 s each on 16 vCPUs (AMD EPYC, Intel Xeon).", "HSE06 single point, 6 runs (79 to 81 atoms): 24 to 46 s each on 16 vCPUs (AMD EPYC, Intel Xeon)."]}